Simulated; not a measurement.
{"material": "P4₂/mnm MoO₂(001) on I-42m Zr₃GeO₈(001)", "family": "metals on semiconductors and insulators", "design": {"substrate": "Zr3GeO8", "film": "MoO2 P4_2/mnm", "fit": 1}, "method": "One abrupt interface between two stoichiometric slabs in vacuum, at 0 K, with the film strained to the substrate. Indices are on the axes of each space group's standard setting. Each crystal was relaxed beforehand in r²SCAN+rVV10 in VASP. The learned potential PET-MAD ranked its faces and endings, and with D3 chose the arrangement, and but for magnetic metals and some other magnets set the film's thinning and inner displacements and each slab's far face, which DFT holds as they are. r²SCAN+rVV10 in our DFT code (PAW, 480 eV, dipole correction) relaxed up to 6 Å on each side of the interface, and the same atoms of each slab alone, for up to three pairs of endings. The values are those of the pair with the highest work of separation less the cost of its two cuts, which is the potential's less what the bare slabs gain in DFT. Band edges are those of the unstrained bulk crystals in HSE06, plus any spin–orbit shift from r²SCAN in VASP, lined up by the atoms' potentials in each slab's middle, and followed to the interface along any field there.", "check_against_measurements": {"summary": "The barriers were compared with published measurements on 249 pairs, whatever face was measured and with a pair's two barriers related by its measured gap, and were 0.45 eV off for electrons and 0.53 for holes (root mean square), with the largest misses on wide gaps. Their differences between two substrates under one metal beat predicting none, though for electrons only narrowly without the gaps of over 5 eV, but those between two metals on one substrate didn't: they were 0.44 eV off against 0.38, though 70% of those measured at 0.2 eV or more had the right sign. The works were compared with those of 62 pairs, mostly from liquid drops on ceramics or glass and then raised by 28% (the median by which the solid metals' calculated surface energies exceed their liquids' measured surface tensions), and were 0.76 J/m² too high on average, most of all on nitrides, SiC and diamond, and their differences were worse than predicting none (1.04 against 0.54 J/m²). The dipole is unchecked. Where two metals' barriers were calculated to differ by 0.65 eV or more, the measured difference was typically a third of that, so a ranking of metals is the calculation's, and may not hold in real contacts. The 25 electron barriers that were calculated at 0.6 eV or less, with 1.5 eV or more for holes, were 0.5 eV too low on average. About a fifth of the library was added after this comparison: most of its magnets, ordered alloys and semimetals, every crystal of over 24 atoms, and those with Pr, Nd or a noble gas. Eleven electron barriers with those metals, seven of them Cr's, were then 0.77 eV off, or 0.43 without Cr on BN, which was 2.2 eV too low. Three more were stopped unfinished.", "properties": {"electron barrier": {"bar": "missed, with an error in a change of substrate of 0.63 eV, against a bar of 0.40 and 1.31 for predicting no change", "least_change_taken_as_resolved": "0.65 eV"}, "hole barrier": {"bar": "missed, with an error in a change of substrate of 0.80 eV, against a bar of 0.40 and 1.71 for predicting no change", "least_change_taken_as_resolved": "0.8 eV"}}, "failed": {"a barrier's change between two metals on one substrate": "an error of 0.44 eV, against a bar of 0.40 and 0.38 for predicting no change", "work of separation": "an error in a change of 1.04 J/m², against a bar of 0.45 and 0.54 for predicting no change"}}, "known_limit": "Against measurements of liquid metals on crystals with a gap, this method's works of separation did worse than predicting no change. They are those of ideal, clean faces, and can be many times the measured ones, above all on diamond, SiC and nitrides. Our DFT code often warns that a k-mesh, which is shifted off Γ, lacks the crystal's symmetry. For 107 bulk crystals with that warning, the HSE06 gaps were within 0.1 eV of VASP's. Its effect on the slabs is untested.", "warnings": ["MoO₂ is taken to have no magnetic order, and so has no spin here, whether or not r²SCAN would give it a moment.", "Nothing tests how far the two crystals would react in time, or whether this interface could be grown. Other faces, endings or oxygen contents can give very different values."], "substrate": {"formula": "Zr3GeO8", "space_group": "I-42m", "lattice_lengths_A": [5.009, 5.009, 10.454], "face": "(001)", "cells_in_the_ending": 1, "outer_planes_before_relaxing": "O₂, Zr₂ at 1.0 Å, O₂ at 1.9 Å, O₂ at 2.6 Å", "on_the_relaxed_bare_face": "each element's outermost atom lies at a depth of 0.0 Å for O, 0.9 Å for Zr and 3.6 Å for Ge", "hse06_gap_eV": 5.72, "r2scan_rvv10_gap_without_spin_orbit_coupling_eV": 4.58, "spin_orbit_coupling_included": true, "bare_ionisation_energy_eV": 8.82, "bare_electron_affinity_eV": 3.1}, "film": {"formula": "MoO2", "space_group": "P4_2/mnm", "lattice_lengths_A": [4.912, 4.912, 2.706], "face": "(001)", "cells_in_the_ending": 1, "outer_planes_before_relaxing": "MoO₂, MoO₂ at 1.4 Å, MoO₂ at 2.7 Å", "on_the_relaxed_bare_face": "each element's outermost atom lies at a depth of 0.0 Å for O and 0.2 Å for Mo", "note": "The lattice lengths are the unstrained crystal's, and the bare levels the strained film's.", "bare_work_function_eV": 4.45}, "fit": "1 cell of MoO₂(001) on 1 of Zr₃GeO₈(001), with [010] along [100], in 25.1 Å² and 75 atoms; the film is strained by +2.0% and +2.0% in the plane and −1.1% along its normal", "values": {"electron_barrier_eV": 2.32, "hole_barrier_eV": 3.4, "work_of_separation_J_per_m2": 2.86, "shortest_distance_across_A": 2.03, "interface_dipole_eV": -0.97}, "standard_errors": {}, "definitions": {"electron_barrier_eV": "The substrate's conduction edge less the Fermi level.", "hole_barrier_eV": "The Fermi level less the substrate's valence edge.", "work_of_separation_J_per_m2": "The energy to part the interface into two relaxed slabs, with the film still strained.", "shortest_distance_across_A": "The shortest distance between an atom of the substrate and one of the film.", "interface_dipole_eV": "How far joining raises the film's levels against the substrate's, from where a common vacuum level puts them."}, "search": ["the learned potential PET-MAD, with D3's dispersion, relaxed 32 placings of 2 pairs of endings, and has a work of separation of 2.92 J/m² for this one", "Zr₃GeO₈ ends, before relaxing and in one cell of its face, in O₂, Zr₂ at 1.0 Å, O₂ at 1.9 Å, O₂ at 2.6 Å", "MoO₂ ends, before relaxing and in one cell of its face, in MoO₂, MoO₂ at 1.4 Å, MoO₂ at 2.7 Å"], "other_endings": ["in the same DFT with Zr₃GeO₈ ending in O₂, ZrGe at 0.9 Å, O₂ at 1.9 Å, O₂ at 2.6 Å, which ranks 0.16 J/m² behind: electron barrier 2.42 eV, hole barrier 3.29 eV, dipole −0.91 eV and work of separation 2.69 J/m², with a bare ionisation energy of 8.65 eV for Zr₃GeO₈ and Mo–O nearest across (its joined cell's furthest atom, of O, moved 0.37 Å)"], "bonding": "shortest distance across 2.03 Å (Mo–O, the film's atom first); contacts within 1.17 times their covalent radii and 0.7 Å of both atoms' shortest: Mo–O 8.0 per nm² at 2.03–2.07 Å, O–Zr 8.0 per nm² at 2.29–2.30 Å", "structure": {"cell_A": [[5.009, 0.0, 0.0], [0.0, 5.009, 0.0], [0.0, 0.0, 46.08]], "symbols": "O O Zr Ge O O O O Zr Zr O O O O Zr Ge O O O O Zr Zr O O O O Zr Ge O O O O Zr Zr O O O O Zr Ge O O O O Zr Zr O O Mo O O Mo O O Mo O O Mo O O Mo O O Mo O O Mo O O Mo O O Mo O O", "substrate_atoms": 48, "positions_from_the_learned_potential_A": [[3.66, 3.67, 7.01], [1.33, 1.34, 7.01], [5.0, 0.0, 7.95], [2.5, 2.51, 7.72], [3.58, 1.42, 8.68], [1.42, 3.58, 8.68], [0.96, 0.97, 9.61], [4.04, 4.04, 9.61], [5.01, 2.51, 10.5], [2.5, 0.0, 10.5], [3.48, 1.53, 11.43], [1.53, 3.48, 11.43], [1.07, 1.07, 12.2], [3.94, 3.94, 12.2], [2.5, 2.5, 13.13], [0.0, 0.0, 13.13], [1.07, 3.94, 14.07], [3.94, 1.07, 14.07], [3.49, 3.49, 14.79], [1.52, 1.52, 14.79], [2.5, 0.0, 15.75], [0.0, 2.5, 15.75], [0.99, 4.02, 16.7], [4.02, 0.99, 16.7], [3.57, 3.57, 17.42], [1.44, 1.44, 17.42], [0.0, 0.0, 18.36], [2.5, 2.5, 18.36], [3.57, 1.44, 19.3], [1.44, 3.57, 19.3], [0.99, 0.99, 20.02], [4.02, 4.02, 20.02], [0.0, 2.5, 20.97], [2.5, 0.0, 20.97], [3.5, 1.51, 21.95], [1.52, 3.49, 21.94], [1.08, 1.07, 22.68], [3.94, 3.93, 22.68], [2.51, 2.5, 23.58], [5.0, 0.01, 23.58], [1.06, 3.95, 24.52], [3.94, 1.07, 24.53], [3.45, 3.51, 25.29], [1.5, 1.55, 25.29], [2.43, 4.98, 26.19], [0.01, 2.56, 26.18], [0.65, 4.34, 27.02], [3.63, 1.36, 27.07], [4.62, 0.37, 38.83], [3.31, 4.06, 39.07], [0.92, 1.68, 39.07], [2.12, 2.88, 37.73], [0.72, 4.27, 37.71], [3.5, 1.48, 37.71], [4.62, 0.37, 36.41], [3.22, 3.98, 36.43], [1.0, 1.78, 36.43], [2.11, 2.88, 35.22], [0.7, 4.3, 35.04], [3.53, 1.46, 35.04], [4.62, 0.37, 33.65], [3.21, 3.97, 33.65], [1.01, 1.78, 33.65], [2.11, 2.87, 32.18], [0.7, 4.29, 32.32], [3.52, 1.46, 32.32], [4.61, 0.37, 30.95], [3.21, 3.98, 30.92], [1.01, 1.77, 30.92], [2.11, 2.87, 29.68], [0.72, 4.27, 29.66], [3.5, 1.48, 29.66], [4.63, 0.36, 28.49], [3.17, 4.08, 28.18], [0.91, 1.82, 28.19]], "relaxed_positions_A": [[3.66, 3.67, 7.01], [1.33, 1.34, 7.01], [5.0, 0.0, 7.95], [2.5, 2.51, 7.72], [3.58, 1.42, 8.68], [1.42, 3.58, 8.68], [0.96, 0.97, 9.61], [4.04, 4.04, 9.61], [5.01, 2.51, 10.5], [2.5, 0.0, 10.5], [3.48, 1.53, 11.43], [1.53, 3.48, 11.43], [1.07, 1.07, 12.2], [3.94, 3.94, 12.2], [2.5, 2.5, 13.13], [0.0, 0.0, 13.13], [1.07, 3.94, 14.07], [3.94, 1.07, 14.07], [3.49, 3.49, 14.79], [1.52, 1.52, 14.79], [2.5, 0.0, 15.75], [0.0, 2.5, 15.75], [0.99, 4.02, 16.7], [4.02, 0.99, 16.7], [3.57, 3.57, 17.42], [1.44, 1.44, 17.42], [0.0, 0.0, 18.36], [2.5, 2.5, 18.36], [3.57, 1.44, 19.3], [1.44, 3.57, 19.3], [0.99, 0.99, 20.02], [4.02, 4.02, 20.02], [0.0, 2.5, 20.97], [2.5, 0.0, 20.97], [3.49, 1.52, 21.92], [1.52, 3.49, 21.92], [1.07, 1.07, 22.66], [3.93, 3.94, 22.66], [2.5, 2.51, 23.59], [4.99, 0.02, 23.58], [1.06, 3.95, 24.5], [3.93, 1.08, 24.5], [3.45, 3.52, 25.28], [1.49, 1.56, 25.28], [2.43, 4.99, 26.2], [0.01, 2.57, 26.2], [0.66, 4.34, 27.0], [3.64, 1.36, 27.05], [4.63, 0.37, 38.82], [3.32, 4.06, 39.05], [0.93, 1.67, 39.06], [2.13, 2.87, 37.72], [0.74, 4.27, 37.7], [3.52, 1.48, 37.7], [4.63, 0.37, 36.4], [3.23, 3.98, 36.41], [1.02, 1.77, 36.41], [2.13, 2.87, 35.2], [0.71, 4.29, 35.03], [3.54, 1.45, 35.03], [4.63, 0.37, 33.64], [3.22, 3.96, 33.64], [1.03, 1.77, 33.64], [2.12, 2.87, 32.18], [0.71, 4.29, 32.29], [3.54, 1.46, 32.28], [4.62, 0.37, 30.93], [3.22, 3.97, 30.92], [1.02, 1.78, 30.92], [2.14, 2.86, 29.67], [0.74, 4.25, 29.65], [3.5, 1.49, 29.64], [4.65, 0.34, 28.48], [3.19, 4.08, 28.17], [0.92, 1.8, 28.16]], "largest_force_eV_per_A": 0.015}, "run_times": ["structure search with the learned potential PET-MAD and D3 (75 atoms): 281 s on 16 vCPUs (AMD EPYC).", "r²SCAN+rVV10 potentials and edges of a bulk crystal in our DFT code (12 atoms): 9 s on 16 vCPUs (Intel Xeon).", "HSE06 band edges of a bulk crystal in our DFT code (12 atoms): 13 s on 16 vCPUs (AMD EPYC).", "r²SCAN+rVV10 relaxation of a slab in our DFT code, 5 runs (27 to 75 atoms): 31 to 235 s each on 16 vCPUs (AMD EPYC).", "r²SCAN+rVV10 single point of a slab in our DFT code, 5 runs (27 to 75 atoms): 19 to 236 s each on 16 vCPUs (AMD EPYC, Intel Xeon)."]}